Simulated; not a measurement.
{"formula": "RbFeTe2", "space_group": "C2/c", "property": "Bader charges", "method": {"name": "r²SCAN+rVV10, with Bader's analysis of the density", "program": "our DFT code", "known_error": "In our tests on over 100 crystals, our DFT code's and VASP's mean charges of an element differed by 0.01 e in the median, and by about 0.3 e at most, in perchlorates, where our DFT code's match a calculation with all the electrons."}, "notes": ["A Bader charge is not an oxidation state: in a salt it's usually smaller, and in an alloy it also counts how the atoms share the space.", "Our own script averages the atoms' charges, and gives any maximum of the density on a bond between two like atoms of a non-metal or metalloid to those atoms.", "The values leave out spin–orbit coupling.", "The remaining notes are on the crystal's structure and ground state.", "r²SCAN's large moments can open a gap in a chalcogenide or pnictide of Fe, Co or Ni that is really a metal, as FeSe is, though a real gap may also be over twice as wide.", "r²SCAN+rVV10 can choose the wrong magnetic order, or give one to a crystal that really has none."], "structure": {"cell": {"a": 7.811, "b": 12.753, "c": 6.098, "beta": 113.54}, "sites": [["Rb", "4e", 0, 0.1352, 0.25], ["Fe", "4e", 0, 0.5028, 0.25], ["Te", "8f", 0.2002, 0.3846, 0.1061]], "relaxed_in": "r²SCAN+rVV10", "starting_structure": "a guess, made by putting other elements into another crystal's structure, and relaxing or resizing it with learned potentials"}, "values": {"mean_charges_e": {"Rb": 0.8, "Fe": 0.7, "Te": -0.75}, "mean_basin_volumes_Å3": {"Rb": 29.7, "Fe": 14.9, "Te": 47.3}}, "ground_state": {"method": "r²SCAN+rVV10", "program": "our DFT code", "energy_above_hull_meV_per_atom": 0, "magnetic_order": "antiferromagnetic"}, "run_times": {"this_property": ["Our DFT code, r²SCAN+rVV10 single point with Bader charges (8 atoms, 150 k-points, spin-polarised): 23 s on 16 vCPUs (AMD EPYC)."]}}